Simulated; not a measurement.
{"title": "Electromigration barriers: the Li antisite with a vacancy in LiAl", "crystal": {"formula": "LiAl", "structure": "B32", "space group": "Fd-3m (227)", "r²SCAN conventional cell's edges in Å, and its angles": [6.344, 6.344, 6.344, 90.0, 90.0, 90.0]}, "method": "Plane-wave PAW DFT in our DFT code, in a periodic cell of 108 sites, at the perfect crystal's lattice at 0 K, with no spin–orbit coupling or zero-point energy. The learned potential PET-MAD proposed the starting structures, and gives none of the values. Structures and vibrations are r²SCAN's, without spin, with 0.25 eV of Gaussian smearing and k-points about 0.23 Å⁻¹ apart. Energies are single points on an interpolated mesh that is three times as fine, extrapolated from 0.15 eV of smearing to none, each with a search for lower electronic and magnetic states at 0.33 Å⁻¹. PBEsol and RPBE take those structures, scaled to their own volumes of the crystal. The smooth cutoff's middle is 360 eV in r²SCAN and 360 eV in the others. Each energy is corrected to zero pressure, by r²SCAN's stress and bulk modulus. The vibrations of form 2, form 3, form 4, form 5, form 6, the saddle of hop 12, the saddle of hop 13, the saddle of hop 14, the saddle of hop 15, the saddle of hop 16, the saddle of hop 17, the saddle of hop 18, the saddle of hop 19, the saddle of hop 20, the saddle of hop 21 and the saddle of hop 22 were run separately, in 71 minutes on an H100, and aren't among its listed runs.", "lab_check": "This method missed its lab check. The main method differed from the measured values of 12 energies of vacancies' formation and migration by 12% on average; 5 elements' activation energies of self-diffusion by 3% on average; 5 elements' diffusion coefficients at high temperatures by a factor of 6.9 on average (all too low); 7 tracers' activation energies in compounds by 27% on average (5 too high); and 4 tracers' diffusion coefficients in compounds by a factor of 110 on average (all too low). Those are in Al, Co, Cu, Mo, MoSi2, Ni2Si, Ni3Al, NiAl, TiAl and W, and we found no firm value for Ru, Rh or Ir. Only the compounds' tracers were outside our limits. Compounds were taken as exactly stoichiometric, though a slight excess of one element can move their energies by more than these misses.", "our_tests": "In r²SCAN, in five or six crystals of high symmetry, cells of over twice the size moved 24 single defects' formation energies by 2% on average (0.13 eV at most), and 10 vacancies' barriers by 2% (0.08 eV). One of those cells' 9 searches for an interstitial missed its lowest form, by 0.2 eV. Denser k-points moved such energies by under 1% on average, and prefactors by up to threefold. A second search, on another potential, repeated 20 of 20 defects' barriers, and VASP's single points differed on 13 by under 1% on average (0.04 eV at most). A search can still miss a lower form or route. ", "about": "As this defect travels it carries 2 Al atoms the other way and 1 Li atom with it. A migration barrier is the highest saddle of the lowest route found on which the defect advances without end, over the lowest form that has the same atoms, which needn't lie on that route. How much it carries depends on its number too, so the activation energy adds its formation energy, with atoms taken from or given to the bulk. That is an effective energy at 300 °C, with the chemical potentials that the bulk's single defects set at the exact composition. Rates are from classical harmonic transition-state theory, with the forms in equilibrium with each other, and are poor for barriers under about 0.15 eV. All methods use r²SCAN's vibrations of all the free atoms, in which any mode under 1.0 THz counts as that, but for a saddle's unstable one. Diffusion is that of a walk on the listed hops. A hop with no prefactor of its own takes that of r²SCAN's limiting one, and a form with no vibrations of its own takes the entropy of r²SCAN's lowest. The walk's count of parallel paths can be threefold off. The temperatures stand for a working chip, an accelerated test and the hottest step in making its wiring, at zero pressure. The current's force isn't calculated here. Lengths are in Å, volumes in Å³, charges in e and moments in μB. Bader charges are rough, and are left out where the program found their basins unstable. In r²SCAN the Li antisite with a vacancy rests at 0 K as Li vacancy and 2 × Li on Al's site, which is 0.35 eV lower, and its barrier counts from there.", "search": {"about": "The potential tried hops of near atoms of either element into an empty site, and of two in a chain where one alone fell back. The defect had to stay within about 5 Å across, with at most three further misplaced atoms or empty sites. It sought no saddle over 7 eV. r²SCAN screened the likely hops by single points, and refined the lowest routes by climbing-image elastic bands.", "on the potential": {"forms": 227, "elastic bands": 547}, "in r²SCAN": {"single points": 61, "relaxations": 27, "elastic bands": 24}}, "binding energy of form 1 against its parts far apart (Li vacancy and 2 × Li on Al's site), in eV, positive if bound": {"r²SCAN": -0.46, "PBEsol": -0.33, "RPBE": -0.31}, "supercell": [[0.0, 9.5155, 9.5155], [9.5155, 0.0, 9.5155], [9.5155, 9.5155, 0.0]], "perfect crystal, in r²SCAN": {"Li": {"mean Bader charge": 0.85, "mean Bader volume": 3.7}, "Al": {"mean Bader charge": -0.85, "mean Bader volume": 28.2}}, "forms, with energies over each method's lowest": [{"form": 1, "energy, eV": {"r²SCAN": 0.0, "PBEsol": 0.0, "RPBE": 0.0}, "in r²SCAN": {"parts": [{"part": "Li vacancy", "neighbours": {"Li": "3 at 2.52, 1 at 2.56", "Al": "1 at 2.66, 3 at 2.68, 6 at 3.21"}, "neighbours in the perfect cell": {"Li": "4 at 2.75", "Al": "4 at 2.75, 6 at 3.17"}, "neighbours' mean Bader charges": {"Li": 0.85, "Al": -0.85}}, {"part": "Li on Al's site", "neighbours": {"Li": "3 at 2.65, 1 at 2.67, 2 at 3.16, 1 at 3.19, 2 at 3.20, 1 at 3.27", "Al": "3 at 2.74, 1 at 2.76"}, "Bader charge": 0.81, "Bader volume": 3.7}, {"part": "Li on Al's site", "neighbours": {"Li": "3 at 2.65, 1 at 2.67, 2 at 3.16, 1 at 3.19, 2 at 3.21, 1 at 3.26", "Al": "3 at 2.74, 1 at 2.76"}, "Bader charge": 0.81, "Bader volume": 3.7}], "the parts' distances from each other, from an antisite's lattice site": [5.26, 5.26, 4.49], "structure": {"elements, in order": "Li55Al52", "positions": [[4.7512, 4.7446, 4.7583], [3.1525, 3.1929, 3.0889], [7.9296, 7.93, 4.7297], [6.2816, 6.2868, 3.1075], [11.115, 11.108, 4.7585], [9.5732, 9.5781, 3.1071], [7.9356, 4.7389, 7.9418], [6.348, 3.1491, 6.3381], [11.1199, 7.923, 7.9421], [9.5291, 6.3297, 6.3489], [14.2725, 11.1019, 7.9275], [12.7097, 9.5112, 6.3388], [10.9987, 4.8602, 11.2171], [9.5868, 3.1268, 9.5796], [14.2713, 7.9394, 11.0994], [14.2605, 4.7374, 11.1111], [17.4356, 11.104, 11.0995], [15.8649, 9.5103, 9.4984], [4.7441, 7.9439, 7.9436], [3.1249, 6.362, 6.3062], [7.9158, 11.115, 7.9434], [6.3332, 9.5253, 6.3434], [11.1075, 14.2675, 7.9347], [9.498, 12.734, 6.3063], [8.0619, 7.797, 11.2281], [6.366, 6.3471, 9.5544], [11.1097, 11.1069, 11.0965], [9.5116, 9.4929, 9.5545], [14.2678, 14.2643, 11.0969], [12.6932, 12.6816, 9.5095], [10.9658, 7.7987, 14.1412], [12.7329, 6.2725, 9.5799], [14.2728, 11.1008, 14.2707], [12.6504, 9.4786, 12.7028], [17.5736, 14.4077, 14.1443], [15.8954, 12.7234, 12.7033], [4.7636, 11.0956, 11.1042], [3.1057, 9.5856, 9.5588], [7.9318, 14.2669, 11.101], [6.2743, 12.7523, 9.5581], [11.108, 17.4428, 11.1003], [9.5012, 15.8731, 9.4951], [7.9226, 11.1046, 14.2787], [6.3667, 9.4928, 12.6971], [11.1035, 14.2716, 14.2721], [9.5065, 12.6713, 12.6941], [14.2704, 17.4522, 14.2789], [12.7035, 15.8686, 12.6941], [11.104, 11.1014, 17.4196], [9.5093, 9.4814, 15.8455], [14.2731, 14.27, 17.4203], [12.6891, 12.6854, 15.876], [17.4363, 17.455, 17.4619], [15.8927, 15.8658, 15.846], [1.6066, 1.6004, 1.5975], [0.0087, 0.0125, 0.0021], [3.16, 3.1828, -0.0127], [7.9284, 7.9313, 1.5717], [6.3321, 6.3357, 0.0017], [4.7566, 1.5867, 4.7409], [3.177, -0.0036, 3.1804], [7.9187, 4.7518, 4.7458], [6.3468, 3.1667, 3.1804], [11.1074, 7.9404, 4.7462], [9.5153, 6.344, 3.1686], [7.9412, 1.5813, 7.9349], [6.3503, -0.0063, 6.3323], [11.1218, 4.7374, 7.9362], [9.5137, 3.1839, 6.3406], [14.2781, 7.9183, 7.9353], [12.6756, 6.3453, 6.3413], [1.542, 4.8017, 4.7019], [-0.006, 3.1399, 3.1816], [4.7625, 7.9172, 4.7444], [3.2045, 6.3482, 3.18], [7.9414, 11.0965, 4.7453], [6.345, 9.5142, 3.1713], [4.7581, 4.7625, 7.9253], [3.1558, 3.1876, 6.3301], [7.9334, 7.9257, 7.9242], [6.3475, 6.3465, 6.3444], [11.0966, 11.1011, 7.9257], [9.513, 9.5117, 6.3447], [7.98, 4.7824, 11.1469], [6.3547, 3.1865, 9.5314], [11.0762, 7.8786, 11.1469], [9.5226, 6.336, 9.4812], [14.2736, 11.1006, 11.1067], [12.6722, 9.5042, 9.5317], [1.5806, 7.9416, 7.9459], [0.0041, 6.3398, 6.388], [4.7402, 11.1182, 7.9439], [3.162, 9.4911, 6.3196], [7.9172, 14.2784, 7.9455], [6.3667, 12.6965, 6.3204], [4.739, 7.9435, 11.1065], [3.1738, 6.3443, 9.5186], [7.9158, 11.1207, 11.1067], [6.3647, 9.4948, 9.5356], [11.1003, 14.2746, 11.1005], [9.5147, 12.6859, 9.5185], [7.9662, 7.8926, 14.2344], [6.3045, 6.3425, 12.6756], [11.0989, 11.1085, 14.2747], [9.5163, 9.5547, 12.6753], [14.2659, 14.2757, 14.2749], [12.6861, 12.6884, 12.6865]]}}}, {"form": 2, "energy, eV": {"r²SCAN": 0.0, "PBEsol": 0.0, "RPBE": 0.0}, "in r²SCAN": {"parts": ["Li vacancy", "Li on Al's site", "Li on Al's site"], "the parts' distances from each other, from an antisite's lattice site": [5.26, 5.26, 4.49], "its vibrations' entropy over form 1's, with thermal expansion, in k": 0.0, "its share of these defects at 300 °C": 0.1}}, {"form": 3, "energy, eV": {"r²SCAN": 0.03, "PBEsol": 0.03, "RPBE": 0.03}, "in r²SCAN": {"parts": ["Li vacancy", "Li on Al's site", "Li on Al's site"], "the parts' distances from each other, from an antisite's lattice site": [5.26, 5.49, 5.26], "its vibrations' entropy over form 1's, with thermal expansion, in k": 0.5, "its share of these defects at 300 °C": 0.34}}, {"form": 4, "energy, eV": {"r²SCAN": 0.05, "PBEsol": 0.03, "RPBE": 0.04}, "in r²SCAN": {"parts": ["Li vacancy", "Li on Al's site", "Li on Al's site"], "the parts' distances from each other, from an antisite's lattice site": [5.26, 3.17, 5.26], "its vibrations' entropy over form 1's, with thermal expansion, in k": 0.4, "its share of these defects at 300 °C": 0.2}}, {"form": 5, "energy, eV": {"r²SCAN": 0.09, "PBEsol": 0.09, "RPBE": 0.09}, "in r²SCAN": {"parts": ["Li vacancy", "Li on Al's site", "Li on Al's site"], "the parts' distances from each other, from an antisite's lattice site": [2.75, 5.49, 5.26], "its vibrations' entropy over form 1's, with thermal expansion, in k": 1.0, "its share of these defects at 300 °C": 0.08}}, {"form": 6, "energy, eV": {"r²SCAN": 0.13, "PBEsol": 0.13, "RPBE": 0.12}, "in r²SCAN": {"parts": ["Li vacancy", "Li on Al's site", "Li on Al's site"], "the parts' distances from each other, from an antisite's lattice site": [2.75, 5.26, 4.49], "its vibrations' entropy over form 1's, with thermal expansion, in k": 0.9, "its share of these defects at 300 °C": 0.08}}, {"form": 7, "energy, eV": {"r²SCAN": 0.17, "PBEsol": 0.16, "RPBE": 0.15}, "in r²SCAN": {"parts": ["Li vacancy", "Li on Al's site", "Li on Al's site"], "the parts' distances from each other, from an antisite's lattice site": [2.75, 3.17, 5.26]}}, {"form": 8, "energy, eV": {"r²SCAN": 0.17, "PBEsol": 0.16, "RPBE": 0.15}, "in r²SCAN": {"parts": ["Li vacancy", "Li on Al's site", "Li on Al's site"], "the parts' distances from each other, from an antisite's lattice site": [3.17, 3.17, 4.49]}}, {"form": 9, "energy, eV": {"r²SCAN": 0.22, "PBEsol": 0.23, "RPBE": 0.2}, "in r²SCAN": {"parts": ["Li vacancy", "Li on Al's site", "Li on Al's site"], "the parts' distances from each other, from an antisite's lattice site": [2.75, 2.75, 4.49]}}, {"form": 10, "energy, eV": {"r²SCAN": 0.33, "PBEsol": 0.35, "RPBE": 0.33}, "in r²SCAN": {"parts": ["Li vacancy", "Li on Al's site", "Li on Al's site"], "the parts' distances from each other, from an antisite's lattice site": [2.75, 3.17, 2.75]}}, {"form": 11, "energy, eV": {"r²SCAN": 0.35, "PBEsol": 0.32, "RPBE": 0.32}, "in r²SCAN": {"parts": ["Al vacancy", "Li on Al's site"], "the parts' distances from each other, from an antisite's lattice site": [5.26], "other atoms far off any site, with that distance": [["Li", 0.71], ["Li", 0.71], ["Li", 0.69]]}}, {"form": 12, "energy, eV": {"r²SCAN": 0.96, "PBEsol": 0.77, "RPBE": 0.79}, "in r²SCAN": {"parts": ["Li vacancy", "Li on Al's site", "Li on Al's site", "Li on Al's site", "Al on Li's site"], "the parts' distances from each other, from an antisite's lattice site": [3.17, 3.17, 3.17, 2.75, 4.49, 4.49, 2.75, 4.49, 2.75, 2.75], "other atoms far off any site, with that distance": [["Al", 0.85]]}}, {"form": 13, "energy, eV": {"r²SCAN": 0.96, "PBEsol": 0.74, "RPBE": 0.78}, "in r²SCAN": {"parts": ["Li vacancy", "Li on Al's site", "Li on Al's site", "Li on Al's site", "Al on Li's site"], "the parts' distances from each other, from an antisite's lattice site": [5.26, 5.26, 5.49, 5.26, 4.49, 5.26, 3.17, 5.26, 3.17, 2.75]}}, {"form": 14, "energy, eV": {"r²SCAN": 0.99, "PBEsol": 0.77, "RPBE": 0.8}, "in r²SCAN": {"parts": ["Li vacancy", "Li on Al's site", "Li on Al's site", "Li on Al's site", "Al on Li's site"], "the parts' distances from each other, from an antisite's lattice site": [5.26, 2.75, 3.17, 2.75, 4.49, 5.26, 3.17, 5.26, 3.17, 2.75]}}, {"form": 15, "energy, eV": {"r²SCAN": 1.03, "PBEsol": 0.8, "RPBE": 0.84}, "in r²SCAN": {"parts": ["Li vacancy", "Li on Al's site", "Li on Al's site", "Li on Al's site", "Al on Li's site"], "the parts' distances from each other, from an antisite's lattice site": [5.49, 3.17, 5.26, 4.49, 4.49, 5.26, 3.17, 5.26, 3.17, 2.75]}}, {"form": 16, "energy, eV": {"r²SCAN": 1.04, "PBEsol": 0.85, "RPBE": 0.85}, "in r²SCAN": {"parts": ["Li vacancy", "Li on Al's site", "Li on Al's site", "Li on Al's site", "Al on Li's site"], "the parts' distances from each other, from an antisite's lattice site": [3.17, 3.17, 5.49, 2.75, 4.49, 4.49, 2.75, 4.49, 2.75, 5.26], "other atoms far off any site, with that distance": [["Al", 1.05]]}}, {"form": 17, "energy, eV": {"r²SCAN": 1.09, "PBEsol": 0.88, "RPBE": 0.9}, "in r²SCAN": {"parts": ["Li vacancy", "Li on Al's site", "Li on Al's site", "Li on Al's site", "Al on Li's site"], "the parts' distances from each other, from an antisite's lattice site": [5.26, 2.75, 5.49, 4.49, 4.49, 5.26, 2.75, 2.75, 2.75, 3.17]}}, {"form": 18, "energy, eV": {"r²SCAN": 1.1, "PBEsol": 0.87, "RPBE": 0.91}, "in r²SCAN": {"parts": ["Li vacancy", "Li on Al's site", "Li on Al's site", "Li on Al's site", "Al on Li's site"], "the parts' distances from each other, from an antisite's lattice site": [5.26, 2.75, 5.26, 4.49, 4.49, 4.49, 2.75, 4.49, 2.75, 2.75]}}, {"form": 19, "energy, eV": {"r²SCAN": 1.13, "PBEsol": 0.91, "RPBE": 0.93}, "in r²SCAN": {"parts": ["Li vacancy", "Li on Al's site", "Li on Al's site", "Li on Al's site", "Al on Li's site"], "the parts' distances from each other, from an antisite's lattice site": [3.17, 3.17, 2.75, 2.75, 4.49, 2.75, 2.75, 5.26, 2.75, 3.17]}}, {"form": 20, "energy, eV": {"r²SCAN": 1.13, "PBEsol": 0.87, "RPBE": 0.89}, "in r²SCAN": {"parts": ["Li vacancy", "Li on Al's site", "Li on Al's site", "Li on Al's site", "Al on Li's site"], "the parts' distances from each other, from an antisite's lattice site": [3.17, 3.17, 2.75, 2.75, 4.49, 5.26, 5.26, 5.26, 2.75, 3.17]}}, {"form": 21, "energy, eV": {"r²SCAN": 1.15, "PBEsol": 0.93, "RPBE": 0.96}, "in r²SCAN": {"parts": ["Li vacancy", "Li on Al's site", "Li on Al's site", "Li on Al's site", "Al on Li's site"], "the parts' distances from each other, from an antisite's lattice site": [2.75, 5.26, 5.49, 4.49, 4.49, 5.26, 2.75, 2.75, 2.75, 3.17]}}, {"form": 22, "energy, eV": {"r²SCAN": 1.16, "PBEsol": 0.89, "RPBE": 0.92}, "in r²SCAN": {"parts": ["Li vacancy", "Li on Al's site", "Li on Al's site", "Li on Al's site", "Al on Li's site"], "the parts' distances from each other, from an antisite's lattice site": [3.17, 3.17, 2.75, 2.75, 4.49, 5.26, 2.75, 5.26, 2.75, 5.49]}}, {"form": 23, "energy, eV": {"r²SCAN": 1.17, "PBEsol": 0.94, "RPBE": 0.97}, "in r²SCAN": {"parts": ["Li vacancy", "Li on Al's site", "Li on Al's site", "Li on Al's site", "Al on Li's site"], "the parts' distances from each other, from an antisite's lattice site": [3.17, 5.49, 5.26, 5.26, 4.49, 2.75, 2.75, 5.26, 2.75, 3.17]}}, {"form": 24, "energy, eV": {"r²SCAN": 1.2, "PBEsol": 0.97, "RPBE": 1.0}, "in r²SCAN": {"parts": ["Li vacancy", "Li on Al's site", "Li on Al's site", "Li on Al's site", "Al on Li's site"], "the parts' distances from each other, from an antisite's lattice site": [2.75, 5.26, 3.17, 4.49, 4.49, 2.75, 2.75, 5.26, 2.75, 3.17]}}, {"form": 25, "energy, eV": {"r²SCAN": 1.2, "PBEsol": 0.94, "RPBE": 0.97}, "in r²SCAN": {"parts": ["Li vacancy", "Li on Al's site", "Li on Al's site", "Li on Al's site", "Al on Li's site"], "the parts' distances from each other, from an antisite's lattice site": [5.26, 2.75, 5.26, 4.49, 4.49, 4.49, 2.75, 4.49, 2.75, 5.26]}}, {"form": 26, "energy, eV": {"r²SCAN": 1.23, "PBEsol": 0.98, "RPBE": 0.99}, "in r²SCAN": {"parts": ["Li vacancy", "Li on Al's site", "Li on Al's site", "Li on Al's site", "Al on Li's site"], "the parts' distances from each other, from an antisite's lattice site": [2.75, 2.75, 5.49, 4.49, 4.49, 5.26, 5.26, 5.26, 2.75, 3.17]}}, {"form": 27, "energy, eV": {"r²SCAN": 1.23, "PBEsol": 0.95, "RPBE": 0.99}, "in r²SCAN": {"parts": ["Li vacancy", "Li on Al's site", "Li on Al's site", "Li on Al's site", "Al on Li's site"], "the parts' distances from each other, from an antisite's lattice site": [5.26, 2.75, 3.17, 4.49, 4.49, 5.26, 2.75, 5.26, 2.75, 5.49]}}], "hops, with energies likewise": [{"hop": 1, "from form": 4, "to form": 7, "moves": ["Li goes 2.26 Å along about ⟨11-1⟩, from Li's site to Li's site"], "saddle, eV": {"r²SCAN": 0.25, "PBEsol": 0.25, "RPBE": 0.22}}, {"hop": 2, "from form": 7, "to form": 7, "moves": ["Li goes 2.15 Å along about ⟨-111⟩, from Li's site to Li's site"], "saddle, eV": {"r²SCAN": 0.27, "PBEsol": 0.27, "RPBE": 0.23}}, {"hop": 3, "from form": 5, "to form": 7, "moves": ["Li goes 2.35 Å along about ⟨111⟩, from Li's site to Li's site"], "saddle, eV": {"r²SCAN": 0.28, "PBEsol": 0.29, "RPBE": 0.25}}, {"hop": 4, "from form": 6, "to form": 8, "moves": ["Li goes 2.25 Å along about ⟨11-1⟩, from Li's site to Li's site"], "saddle, eV": {"r²SCAN": 0.28, "PBEsol": 0.29, "RPBE": 0.26}}, {"hop": 5, "from form": 8, "to form": 9, "moves": ["Li goes 2.17 Å along about ⟨1-11⟩, from Li's site to Li's site"], "saddle, eV": {"r²SCAN": 0.3, "PBEsol": 0.32, "RPBE": 0.27}}, {"hop": 6, "from form": 10, "to form": 10, "moves": ["Li goes 2.39 Å along about ⟨1-11⟩, from Li's site to Li's site"], "saddle, eV": {"r²SCAN": 0.49, "PBEsol": 0.52, "RPBE": 0.47}}, {"hop": 7, "from form": 15, "to form": 13, "moves": ["Li goes 2.21 Å along about ⟨-111⟩, from Li's site to Li's site"], "saddle, eV": {"r²SCAN": 1.12, "PBEsol": 0.91, "RPBE": 0.92}}, {"hop": 8, "from form": 14, "to form": 15, "moves": ["Li goes 2.21 Å along about ⟨1-11⟩, from Li's site to Li's site"], "saddle, eV": {"r²SCAN": 1.12, "PBEsol": 0.91, "RPBE": 0.92}}, {"hop": 9, "from form": 14, "to form": 20, "moves": ["Al goes 1.9 Å along about ⟨11-1⟩, from Li's site to Li's site"], "saddle, eV": {"r²SCAN": 1.14, "PBEsol": 0.93, "RPBE": 0.93}}, {"hop": 10, "from form": 25, "to form": 16, "moves": ["Li goes 2.07 Å along about ⟨111⟩, from Li's site to Li's site"], "saddle, eV": {"r²SCAN": 1.25, "PBEsol": 1.01, "RPBE": 1.01}}, {"hop": 11, "from form": 18, "to form": 12, "moves": ["Li goes 2.25 Å along about ⟨1-11⟩, from Li's site to Li's site"], "saddle, eV": {"r²SCAN": 1.18, "PBEsol": 0.97, "RPBE": 0.99}}, {"hop": 12, "from form": 26, "to form": 20, "moves": ["Li goes 2.23 Å along about ⟨111⟩, from Li's site to Li's site"], "saddle, eV": {"r²SCAN": 1.29, "PBEsol": 1.05, "RPBE": 1.03}, "r²SCAN Vineyard prefactor from form 1, THz": 14.0}, {"hop": 13, "from form": 27, "to form": 22, "moves": ["Li goes 2.15 Å, from Li's site to Li's site"], "saddle, eV": {"r²SCAN": 1.31, "PBEsol": 1.04, "RPBE": 1.05}, "r²SCAN Vineyard prefactor from form 1, THz": 18.0}, {"hop": 14, "from form": 4, "to form": 26, "moves": ["Li goes 2.55 Å along about ⟨11-1⟩, from Li's site to Al's site", "Al goes 2.45 Å along about ⟨111⟩, from Al's site to Li's site"], "saddle, eV": {"r²SCAN": 1.37, "PBEsol": 1.1, "RPBE": 1.11}, "r²SCAN Vineyard prefactor from form 1, THz": 29.0}, {"hop": 15, "from form": 23, "to form": 17, "moves": ["Li goes 2.23 Å along about ⟨-111⟩, from Li's site to Li's site"], "saddle, eV": {"r²SCAN": 1.26, "PBEsol": 1.05, "RPBE": 1.05}, "r²SCAN Vineyard prefactor from form 1, THz": 20.0}, {"hop": 16, "from form": 21, "to form": 19, "moves": ["Li goes 2.25 Å along about ⟨11-1⟩, from Li's site to Li's site"], "saddle, eV": {"r²SCAN": 1.27, "PBEsol": 1.06, "RPBE": 1.06}, "r²SCAN Vineyard prefactor from form 1, THz": 18.0}, {"hop": 17, "from form": 17, "to form": 7, "moves": ["Al goes 2.58 Å along about ⟨1-11⟩, from Li's site to Al's site", "Li goes 2.45 Å along about ⟨11-1⟩, from Al's site to Li's site"], "saddle, eV": {"r²SCAN": 1.28, "PBEsol": 1.05, "RPBE": 1.07}, "r²SCAN Vineyard prefactor from form 1, THz": 68.0}, {"hop": 18, "from form": 24, "to form": 23, "moves": ["Li goes 2.17 Å along about ⟨11-1⟩, from Li's site to Li's site"], "saddle, eV": {"r²SCAN": 1.31, "PBEsol": 1.08, "RPBE": 1.09}, "r²SCAN Vineyard prefactor from form 1, THz": 24.0}, {"hop": 19, "from form": 9, "to form": 18, "moves": ["Li goes 2.6 Å along about ⟨1-11⟩, from Li's site to Al's site", "Al goes 2.57 Å along about ⟨-111⟩, from Al's site to Li's site"], "saddle, eV": {"r²SCAN": 1.33, "PBEsol": 1.11, "RPBE": 1.13}, "r²SCAN Vineyard prefactor from form 1, THz": 26.0}, {"hop": 20, "from form": 6, "to form": 25, "moves": ["Li goes 2.58 Å along about ⟨-111⟩, from Li's site to Al's site", "Al goes 2.5 Å along about ⟨111⟩, from Al's site to Li's site"], "saddle, eV": {"r²SCAN": 1.41, "PBEsol": 1.14, "RPBE": 1.15}, "r²SCAN Vineyard prefactor from form 1, THz": 22.0}, {"hop": 21, "from form": 19, "to form": 24, "moves": ["Li goes 2.36 Å along about ⟨1-11⟩, from Li's site to Li's site"], "saddle, eV": {"r²SCAN": 1.31, "PBEsol": 1.09, "RPBE": 1.09}, "r²SCAN Vineyard prefactor from form 1, THz": 20.0}, {"hop": 22, "from form": 5, "to form": 27, "moves": ["Li goes 2.57 Å along about ⟨111⟩, from Li's site to Al's site", "Al goes 2.5 Å along about ⟨1-11⟩, from Al's site to Li's site"], "saddle, eV": {"r²SCAN": 1.41, "PBEsol": 1.12, "RPBE": 1.15}, "r²SCAN Vineyard prefactor from form 1, THz": 36.0}, {"hop": 23, "from form": 10, "to form": 21, "moves": ["Li goes 2.56 Å along about ⟨1-11⟩, from Li's site to Al's site", "Al goes 2.49 Å along about ⟨11-1⟩, from Al's site to Li's site"], "saddle, eV": {"r²SCAN": 1.36, "PBEsol": 1.13, "RPBE": 1.14}, "r²SCAN Vineyard prefactor from form 1, THz": 32.0}], "directions": {"in any direction": {"the hops in one period of r²SCAN's route, each in some orientation and sense": [23, 16, 21, 18, 15, 17, 2, 17, 15, 18, 21, 16, 23, 6, 6, 6], "limiting hop": {"r²SCAN": 23, "PBEsol": 14, "RPBE": 14}, "migration barrier, eV": {"r²SCAN": 1.36, "PBEsol": 1.1, "RPBE": 1.11, "spread": "0.25 eV, or 21% of their mean size"}, "form 1 isn't on this route, whose barrier from its own lowest form is, in eV": {"r²SCAN": 1.19, "PBEsol": 0.97, "RPBE": 0.99}, "each method's limiting saddle over the plain Li antisite with a vacancy, eV": {"r²SCAN": 1.01, "PBEsol": 0.78, "RPBE": 0.8}, "r²SCAN migration volume": 1.6, "rates": {"r²SCAN unstable mode, i THz": 3.7, "r²SCAN Vineyard prefactor from form 1, in the fixed cell, THz": 32.0, "prefactor with thermal expansion, as used, THz": 50.0, "prefactor in a method with another limiting hop or lowest form, from r²SCAN's vibrations of those, with thermal expansion, as used, THz": {"PBEsol": 79.0, "RPBE": 79.0}, "log10 of the passages over one such saddle each way, per second, over the number of defects in the lowest form": {"100 °C": {"r²SCAN": -4.6, "PBEsol": -1.0, "RPBE": -1.1, "spread": 3.6}, "300 °C": {"r²SCAN": 1.8, "PBEsol": 4.2, "RPBE": 4.1, "spread": 2.4}, "400 °C": {"r²SCAN": 3.5, "PBEsol": 5.6, "RPBE": 5.6, "spread": 2.1}}}, "log10 of the defect's own diffusion coefficient at 300 °C, in cm²/s": {"r²SCAN": -14.4, "PBEsol": -12.3, "RPBE": -12.4}, "limiting saddle, in r²SCAN": {"moving atoms": [{"element": "Li", "off the straight line": 0.03, "neighbours": {"Al": "1 at 2.66, 2 at 2.68, 1 at 2.81", "Li": "2 at 2.70, 1 at 2.75, 1 at 2.96, 1 at 2.98"}, "Bader charge": 0.84, "Bader volume": 3.9}, {"element": "Al", "off the straight line": 0.04, "neighbours": {"Li": "1 at 2.66, 2 at 2.74, 2 at 2.81, 1 at 3.06, 1 at 3.36", "Al": "1 at 2.84, 2 at 2.88, 1 at 2.90, 1 at 2.97"}, "Bader charge": -0.62, "Bader volume": 27.5}], "structure": {"elements, in order": "Li55Al52", "positions": [[4.7027, 4.7851, 4.7666], [3.0799, 3.1339, 3.12], [6.9992, 8.8133, 3.8679], [6.3603, 6.2766, 3.1931], [11.0649, 11.138, 4.7766], [9.6129, 9.4293, 3.2774], [7.9087, 4.7451, 7.9215], [6.3137, 3.1703, 6.3018], [11.1025, 7.9459, 7.9149], [9.4135, 6.4332, 6.248], [14.29, 11.1646, 7.9429], [12.6991, 9.5292, 6.3483], [11.0563, 4.7586, 11.0934], [9.3875, 3.0507, 9.6744], [14.5021, 8.1208, 11.3308], [12.7131, 6.3779, 9.545], [17.4858, 7.9433, 7.97], [15.8561, 9.5102, 9.4058], [4.7245, 7.9082, 7.902], [3.1243, 6.3369, 6.3867], [7.951, 11.1005, 7.9299], [6.3676, 9.4907, 6.4014], [11.1207, 14.2633, 7.9479], [9.5239, 12.7122, 6.357], [7.9205, 7.9349, 11.0956], [6.326, 6.3639, 9.5133], [11.0885, 11.1107, 11.0867], [9.5116, 9.5127, 9.5159], [14.2957, 14.254, 11.0579], [12.7253, 12.6764, 9.5307], [11.1321, 7.9196, 14.2997], [9.5177, 6.3708, 12.7018], [14.4963, 10.8858, 14.085], [12.6408, 9.5279, 12.6737], [17.476, 14.2692, 14.2902], [15.9064, 12.773, 12.6775], [4.7406, 11.1014, 11.1114], [3.1558, 9.5612, 9.5564], [7.9395, 14.2713, 11.1059], [6.3292, 12.6836, 9.5122], [11.0555, 17.3969, 11.0485], [9.5175, 15.8317, 9.4968], [7.9091, 11.113, 14.2593], [6.3229, 9.4993, 12.6975], [11.0833, 14.2893, 14.257], [9.5142, 12.6769, 12.6845], [14.2438, 17.4523, 14.2766], [12.7133, 15.8494, 12.6777], [11.05, 11.086, 17.4238], [9.5031, 9.5205, 15.8577], [14.2546, 14.25, 17.4675], [12.7204, 12.6528, 15.8227], [18.9259, 19.0714, 19.0449], [15.8585, 15.86, 15.8725], [1.5227, 1.5713, 1.6292], [4.7164, 4.7259, 1.5689], [3.117, 3.1371, -0.0006], [7.9541, 7.9157, 1.5342], [6.3313, 6.3659, 0.0261], [4.7139, 1.5709, 4.722], [3.1268, -0.0217, 3.1584], [7.9311, 4.7285, 4.7465], [6.3196, 3.1732, 3.1697], [11.1579, 7.8967, 4.7793], [9.4436, 6.4078, 3.2154], [7.9158, 1.607, 7.8758], [6.3374, 0.0169, 6.3445], [11.0674, 4.7416, 7.9335], [9.4955, 3.1671, 6.3199], [14.2655, 7.9178, 7.9145], [12.6865, 6.3203, 6.361], [1.5656, 4.7558, 4.7376], [-0.0656, 3.161, 3.1213], [4.6713, 7.895, 4.7825], [3.1596, 6.3525, 3.1523], [7.9648, 11.1577, 4.7539], [7.7114, 10.714, 1.9238], [4.7891, 4.7613, 7.9206], [3.1647, 3.18, 6.3469], [7.9284, 7.9351, 7.9484], [6.3746, 6.3982, 6.2808], [11.1007, 11.083, 7.9342], [9.4681, 9.4703, 6.2871], [7.9342, 4.825, 11.1065], [6.4305, 3.1212, 9.5689], [11.0966, 7.9408, 11.0933], [9.508, 6.3705, 9.5093], [14.3701, 11.0844, 11.1117], [12.7412, 9.5122, 9.5511], [1.5746, 7.9712, 7.9807], [0.0208, 6.3605, 6.3737], [4.7406, 11.108, 7.9366], [3.1714, 9.5214, 6.3415], [7.9085, 14.2684, 7.9347], [6.3351, 12.6625, 6.3338], [4.7403, 7.9358, 11.111], [3.1785, 6.333, 9.5024], [7.9194, 11.0988, 11.1036], [6.3262, 9.5147, 9.5146], [11.1038, 14.2711, 11.1224], [9.5199, 12.6891, 9.5147], [7.9194, 7.9338, 14.2845], [6.3379, 6.358, 12.6889], [11.0969, 11.0999, 14.2715], [9.5134, 9.5108, 12.6922], [14.281, 14.2749, 14.2798], [12.7414, 12.6466, 12.6924]]}}}}, "for reference, copper's vacancy, calculated alike": {"migration barrier, eV": {"r²SCAN": 0.81, "PBEsol": 0.82, "RPBE": 0.69}, "activation energy, with its formation, eV": {"r²SCAN": 1.96, "PBEsol": 2.07, "RPBE": 1.68}}, "notes_on_the_results": {"doubts": ["In r²SCAN, PBEsol and RPBE one defect would take over 5% of the sites (stoichiometric) at some temperature up to 400 °C, so the dilute model gives no values there."]}, "run_times": ["r²SCAN relaxation of the crystal, and its stresses in each functional, in our DFT code (4 atoms): 29 s on 16 vCPUs (AMD EPYC).", "r²SCAN relaxation in our DFT code (108 atoms): 8 s on 16 vCPUs (AMD EPYC).", "r²SCAN single point, with a search for lower electronic states, in our DFT code, 51 runs (107 to 108 atoms): 10 to 16 s each on one H200.", "PBEsol single point, with a search for lower electronic states, in our DFT code, 51 runs (107 to 108 atoms): 9 to 13 s each on one H200.", "RPBE single point, with a search for lower electronic states, in our DFT code, 51 runs (107 to 108 atoms): 9 to 15 s each on one H200.", "r²SCAN vibrations in our DFT code, 4 runs (107 to 108 atoms): 8 to 200 s each on one H200.", "search for forms and paths on a learned potential (107 atoms): 3,471 s on 16 vCPUs (AMD EPYC).", "r²SCAN single points on proposed structures in our DFT code, 11 runs (107 atoms): 6 to 12 s each on one H200.", "r²SCAN relaxation in our DFT code, 27 runs (107 atoms): 6 to 9 s each on one H200.", "r²SCAN climbing-image elastic band in our DFT code, 24 runs (107 atoms): 10 to 17 s each on one H200."]}